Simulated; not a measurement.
{"film": "amorphous In–Sn oxide (In:Sn = 9:1)", "defect": "an oxygen vacancy", "series": "Oxygen vacancies in amorphous In–Sn oxide (In:Sn = 9:1), from site to site", "method": "Plane-wave PAW DFT in our DFT code, at the one k-point (¼, ¼, ¼) and at the film's own fixed lattice. r²SCAN found the structures, with the middle of a smooth cutoff at 330 eV in the searches and then at 540 eV. HSE06, DD-PBE0 and HISS are single points at those structures, at 510 eV. DD-PBE0 has 1/ε∞ = 0.242 of exact exchange, by the film's calculated ε∞, and HISS is a double range-separated hybrid. An even number of electrons was relaxed without spin, and then tested for a lower magnetic state in r²SCAN, but in the hybrids only at saddles with a narrow gap. \"HSE06, relaxed\" is no single point, but has each structure converged again in HSE06. At each charge DFT relaxed starting structures about the site, and for a full shell that stayed there a learned potential proposed more. The lowest form at the site was taken, which needn't be the lowest in the cell. Where hops were searched, it then settled, step by step, into any lower minimum that it reaches with its electrons kept, either over less than 0.2 eV or, if that minimum is no hop away, by a way no higher than its lowest hop. Values are for the settled form unless they say otherwise. A vacancy lies at that O site of the perfect film which is left over when all O are matched to those by the least movement, so it can move while trapped electrons stay on some of the same metals. An ionised one often settles at another site, and its main level then includes that move. Annealing, which wasn't done, would let an ionised one find lower sites and the glass close up further about it, and so raise its levels. Where no other start held two electrons, some moved metals or an O by 1 to 3 Å to make room for them, and how fast such a form arises is unknown. A hop moves an O or H by over 1.5 Å to another site, or changes what an H is bonded to. It keeps any trapped electrons at every minimum and saddle on its way, and in r²SCAN has a barrier back of at least 0.15 eV. Its barrier is r²SCAN's highest saddle over the start, with no zero-point energy or correction for images. Where it has several, those within 0.1 eV of that one were tested too, and some lower ones, as where its prefactor is large. Its rate adds the waiting time over any of them that lengthens the wait by a quarter or more in some method. An untested one may still be the slowest. A rate is along that one way, and counts no time in any minimum but the start. A hop's end may fall further. A single hop may be undone, so these aren't the activation energies of diffusion. Climbing-image nudged elastic bands (NEBs) ran towards the likeliest neighbouring minima. A saddle was sought at each hump, and any that converged was relaxed down both sides, until saddles, or NEBs with no hump, joined the two ends, or a few rounds had run. The lowest hops found are given, with each sort of end in turn. Rates are from harmonic transition-state theory with quantum modes and no thermal expansion, times Skodje and Truhlar's tunnelling factor for a parabolic barrier. A prefactor is one saddle's rate divided by exp(−barrier/kT), so it includes the zero-point energy, which the barrier leaves out. Every method's rate has r²SCAN's prefactor, in which any other mode within 15 cm⁻¹ of zero counts as 15. The modes are the whole cell's, at the lower cutoff. Structures and charges are r²SCAN's. A metal counts as bonded to O and to H within 2.65 and 2.45 Å for In and 2.6 and 2.35 Å for Sn. A bond to O is broken or made if it passes that by 0.15 Å on both sides. Coordinates are in Å from the O, the vacant site, the H or the middle of two H.", "film's_making": "The film is modelled by 6 cubic and periodic cells of 153 atoms, with no surface and no hydrogen of their own. They're fully oxidised (In at +3, Sn at +4), so no cation dopes them, and they have no carriers. A learned potential cooled each from a melt, at 30 K/ps from 1,900 to 700 K, at no pressure. Its cations began mixed at random, and cells so small can't show whether they would separate. 6 more of this film's cells were dropped for beginning to crystallise. r²SCAN relaxed the cells to zero pressure, though a cube keeps a shear stress, mostly of 1 to 2 GPa, and aged them: it put a vacancy (neutral, and +2) or a proton at each O, or a hydride beside each metal atom, relaxed, undid that and relaxed again, and kept forms that were over 0.04 eV lower with no O–O or metal–metal bond. A wider search can still find lower ones. A sputtered or ALD film isn't made so, and its structure may differ.", "known_errors": "A random sample of defects was repeated, across some tens of amorphous oxides of In or Sn with various other cations. At the same structures, 55 r²SCAN barriers differed in VASP by 0.04 eV (root mean square; 5% of their mean). Against the RPA at the same structures, 227 barriers differed by 14% of their mean in r²SCAN, 8% in HSE06, 7% in DD-PBE0 and 18% in HISS (root mean squares). On average r²SCAN's were 7% lower, and HISS's 7% higher. The following tests are of the same methods in amorphous In–Ga–Zn oxides, and not in this film. At 34 sites r²SCAN's search was repeated with twice the effort and another seed. Of their 50 lowest barriers, 37 stayed within 0.05 eV. The rest moved by a median of 24%, and three several-fold, mostly as the defect began in another form. At the full cutoff and with opposite finite differences, 12 hops' r²SCAN prefactors moved by 0.08 of a decade (root mean square; 20%), but the harmonic approximation itself wasn't tested. Converged again in cells eight times as large, in r²SCAN at the lower cutoff, 61 barriers moved by 0.10 eV (root mean square; 12% of their mean), and most where the defect rearranges the film widely. Nine more had saddles whose filled level lay over r²SCAN's conduction edge or within 0.3 eV of it, and at least four of those ionised. Even with their electrons kept at the defect, the nine fell by 25% on average (17% in HSE06 at those structures), and two by over 75%. ", "lab_check": "Nothing that this method gives for defects in this film has been checked against measurements. Against six measured amorphous oxides with Sn or Mg, HSE06's gaps were on average 31% too narrow, and HISS's and DD-PBE0's 12 and 15% off (root mean squares). What follows is of the same method in oxides of In, Ga and Zn alone. We found no measured barrier or rate that is known to be this defect's, so these values are unchecked. Models of films' anneals and transistors' drift that were built on like calculations have missed their tests against measurements.", "cell": {"atoms": "In54 Sn6 O93", "side_Å": 12.55, "film's_density_g/cm³": 6.94}, "site": "cell 5, site 129 (In3Sn), an O that was chosen at random, apart from its cell's others, but its defect then led to a lower form of the cell, in which it needn't be a typical one", "charges": [{"charge": "+2", "start": {"vacant_O_site_in_the_perfect_film": {"its_metals_(and_how_many_O_each_has)": "In at 2.09 Å (6 O), Sn at 2.15 Å (6 O), In at 2.22 Å (6 O), In at 2.23 Å (5 O)", "Bader_charge_e": -1.29, "electron's_potential_energy_over_the_mean_at_O_eV": 0.09}}, "search": "11 relaxations at neighbouring places, 12 NEBs and 13 saddles", "hops": [{"hop": "the vacancy moves", "saddles_on_the_way": 1, "film's_change": {"furthest_move": "O by 2.19 Å", "move_over_0.5_Å": "5 O and 2 In", "bonds_broken": "4 In–O and 1 Sn–O", "bonds_made": "5 In–O"}, "saddle": {"its_unstable_mode_moves_most": "O", "moving_O's_metals": "Sn at 1.99 Å (5 O), In at 2.04 Å (5 O), In at 2.20 Å (5 O)", "atoms_within_3.5_Å_of_the_moving_O_xyz": "O 0.00 0.00 0.00; Sn -1.88 0.45 0.47; In 1.51 -1.18 -0.69; In 1.01 1.32 1.44; O -0.98 1.96 1.40; O 2.48 0.80 -0.09; O -2.44 -1.39 -0.42; O 0.23 -2.36 -1.93; O -2.09 -0.65 2.15; O -0.99 2.69 -1.60; O 1.81 -2.82 0.74; Sn -0.69 1.40 -3.13", "imaginary_wavenumber_cm⁻¹": 44}, "end": {"metals_about_the_emptied_site": "InSn2"}, "end_over_the_start_eV": {"r²SCAN": 0.1, "HSE06": -0.06, "DD-PBE0": -0.05, "HISS": -0.28, "HSE06, relaxed": -0.06}, "barrier_eV": {"r²SCAN": 0.6, "HSE06": 0.46, "DD-PBE0": 0.47, "HISS": 0.29, "HSE06, relaxed": 0.49}, "barrier's_range_across_methods": {"eV": 0.3, "percent_of_their_mean": 66}, "zero-point_change_eV": 0.05, "rates": {"100 °C": {"prefactor_THz": 0.19, "log10_of_the_rate_per_second": {"r²SCAN": 3.2, "HSE06": 5.1, "DD-PBE0": 4.9, "HISS": 7.3, "HSE06, relaxed": 4.6}, "range_in_decades": 4.1}, "250 °C": {"prefactor_THz": 0.25, "log10_of_the_rate_per_second": {"r²SCAN": 5.6, "HSE06": 7.0, "DD-PBE0": 6.9, "HISS": 8.6, "HSE06, relaxed": 6.7}, "range_in_decades": 2.9}, "400 °C": {"prefactor_THz": 0.28, "log10_of_the_rate_per_second": {"r²SCAN": 7.0, "HSE06": 8.0, "DD-PBE0": 7.9, "HISS": 9.2, "HSE06, relaxed": 7.8}, "range_in_decades": 2.3}}}, {"hop": "the vacancy moves", "saddles_on_the_way": 1, "film's_change": {"furthest_move": "O by 2.66 Å", "move_over_0.5_Å": "5 O and 1 In", "bonds_broken": "6 In–O", "bonds_made": "7 In–O"}, "saddle": {"its_unstable_mode_moves_most": "O", "moving_O's_metals": "In at 2.02 Å (5 O), Sn at 2.03 Å (5 O), In at 2.10 Å (6 O)", "atoms_within_3.5_Å_of_the_moving_O_xyz": "O 0.00 0.00 0.00; In -0.81 -1.19 1.41; Sn -1.11 1.70 -0.11; In 1.76 0.15 -1.14; O 0.23 1.70 -1.76; O -1.90 0.68 1.56; O 0.63 -1.15 -2.48; O 2.27 -1.69 0.44; O -0.52 -3.14 0.05; O 0.56 -0.98 3.03; O -0.21 3.13 0.88; In 1.74 2.64 1.27; O 2.73 1.99 -0.45; In -1.49 -0.90 -2.99", "imaginary_wavenumber_cm⁻¹": 75}, "end": {"metals_about_the_emptied_site": "In2Sn"}, "end_over_the_start_eV": {"r²SCAN": 0.55, "HSE06": 0.56, "DD-PBE0": 0.56, "HISS": 0.6, "HSE06, relaxed": 0.56}, "barrier_eV": {"r²SCAN": 0.86, "HSE06": 0.88, "DD-PBE0": 0.88, "HISS": 0.9, "HSE06, relaxed": 0.86}, "barrier's_range_across_methods": {"eV": 0.05, "percent_of_their_mean": 5}, "zero-point_change_eV": -0.01, "rates": {"100 °C": {"prefactor_THz": 27.0, "log10_of_the_rate_per_second": {"r²SCAN": 1.8, "HSE06": 1.6, "DD-PBE0": 1.6, "HISS": 1.3, "HSE06, relaxed": 1.9}, "range_in_decades": 0.6}, "250 °C": {"prefactor_THz": 28.0, "log10_of_the_rate_per_second": {"r²SCAN": 5.1, "HSE06": 5.0, "DD-PBE0": 5.0, "HISS": 4.8, "HSE06, relaxed": 5.2}, "range_in_decades": 0.4}, "400 °C": {"prefactor_THz": 29.0, "log10_of_the_rate_per_second": {"r²SCAN": 7.0, "HSE06": 6.9, "DD-PBE0": 6.9, "HISS": 6.7, "HSE06, relaxed": 7.1}, "range_in_decades": 0.3}}}, {"hop": "the vacancy moves", "saddles_on_the_way": 1, "film's_change": {"furthest_move": "O by 2.06 Å", "move_over_0.5_Å": "1 O and 1 In", "bonds_broken": "3 In–O", "bonds_made": "4 In–O"}, "saddle": {"its_unstable_mode_moves_most": "O", "moving_O's_metals": "Sn at 2.04 Å (5 O), In at 2.09 Å (5 O), In at 2.35 Å (6 O)", "atoms_within_3.5_Å_of_the_moving_O_xyz": "O 0.00 0.00 0.00; Sn -0.88 0.92 -1.59; In -0.45 -2.04 -0.11; In 1.62 1.71 0.14; O -0.09 2.55 -0.69; O -1.50 -1.03 -1.95; O 0.89 -1.86 1.76; O 0.58 0.74 -2.98; In -1.84 0.43 2.64; O 2.53 0.96 1.83; In 2.17 -0.68 -2.34", "imaginary_wavenumber_cm⁻¹": 105}, "end": {"metals_about_the_emptied_site": "In2Sn"}, "end_over_the_start_eV": {"r²SCAN": 0.48, "HSE06": 0.5, "DD-PBE0": 0.51, "HISS": 0.52, "HSE06, relaxed": 0.51}, "barrier_eV": {"r²SCAN": 0.91, "HSE06": 1.05, "DD-PBE0": 1.04, "HISS": 1.24, "HSE06, relaxed": 1.06}, "barrier's_range_across_methods": {"eV": 0.33, "percent_of_their_mean": 31}, "zero-point_change_eV": -0.04, "rates": {"100 °C": {"prefactor_THz": 11.0, "log10_of_the_rate_per_second": {"r²SCAN": 0.7, "HSE06": -1.1, "DD-PBE0": -1.1, "HISS": -3.7, "HSE06, relaxed": -1.3}, "range_in_decades": 4.4}, "250 °C": {"prefactor_THz": 9.4, "log10_of_the_rate_per_second": {"r²SCAN": 4.2, "HSE06": 2.9, "DD-PBE0": 2.9, "HISS": 1.0, "HSE06, relaxed": 2.8}, "range_in_decades": 3.2}, "400 °C": {"prefactor_THz": 8.9, "log10_of_the_rate_per_second": {"r²SCAN": 6.1, "HSE06": 5.1, "DD-PBE0": 5.1, "HISS": 3.7, "HSE06, relaxed": 5.0}, "range_in_decades": 2.5}}}]}, {"charge": "0", "start": {"vacant_O_site_in_the_perfect_film": {"its_metals_(and_how_many_O_each_has)": "In at 2.09 Å (6 O), Sn at 2.15 Å (6 O), In at 2.22 Å (6 O), In at 2.23 Å (5 O)", "Bader_charge_e": -1.29, "electron's_potential_energy_over_the_mean_at_O_eV": 0.09}, "trapped_electrons": {"of_the_highest_filled_level": "In with 4 O has 25% (and gains 0.76 e), Sn with 5 O has 6% (and gains 0.23 e)", "closest_of_those_metals": "In–Sn at 3.30 Å, against 3.03 in the perfect film"}}, "search": "12 relaxations at neighbouring places, 11 NEBs and 17 saddles", "ionising": "It can give electrons to the conduction band. In r²SCAN the lowest such way found has its top 0.24 eV over the start. That is only an upper bound, and has no rate, since the band lies well over its true edge at this k-point.", "hops": "None with a converged saddle and its electrons trapped all the way was found within about 3.5 eV, which doesn't show that there is none.", "notes": ["The search went on past any minimum in which its electrons stayed on the same two metals, or in the same lone pair of a Sn, Sb or Ge, and counted that as its own site."]}], "note_on_the_runs": "A run of rough relaxations has up to four, with the time of all and the steps of the longest.", "run_times": ["rough r²SCAN relaxations of a search, in our DFT code, 6 runs (152 atoms): 268 to 726 s each on 4 vCPUs (AMD EPYC, Intel Xeon).", "rough r²SCAN bands, with their saddles and descents, in our DFT code, 23 runs (152 atoms): 188 to 7,270 s each on 4 vCPUs (AMD EPYC, Intel Xeon).", "r²SCAN saddle search and single point, in our DFT code, 4 runs (152 atoms): 367 to 664 s each on 8 vCPUs (Intel Xeon).", "single points in HSE06, DD-PBE0, HISS, with the search for lower states, in our DFT code, 6 runs (152 atoms): 35 to 50 s each on one H100.", "HSE06 saddle search and single point, in our DFT code, 3 runs (152 atoms): 26 to 39 s each on one H100.", "r²SCAN relaxation and single point, in our DFT code, 3 runs (152 atoms): 455 to 612 s each on 8 vCPUs (Intel Xeon).", "HSE06 relaxation and single point, in our DFT code, 3 runs (152 atoms): 21 to 22 s each on one H100.", "the whole cell's rough r²SCAN force constants, by finite differences, in our DFT code, 4 runs (152 atoms): 155 to 177 s each on one H100."]}